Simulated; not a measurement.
{"material": "I-4 Ni₃P(110) on P4/nmm LaOCl(001)", "family": "metals on semiconductors and insulators", "design": {"substrate": "LaOCl", "film": "Ni3P", "fit": 1}, "method": "One abrupt interface between two stoichiometric slabs in vacuum, at 0 K, with the film strained to the substrate. Indices are on the axes of each space group's standard setting. Each crystal was relaxed beforehand in r²SCAN+rVV10 in VASP. The learned potential PET-MAD ranked its faces and endings, and with D3 chose the arrangement, and but for magnetic metals and some other magnets set the film's thinning and inner displacements and each slab's far face, which DFT holds as they are. r²SCAN+rVV10 in our DFT code (PAW, 480 eV, dipole correction) relaxed up to 6 Å on each side of the interface, and the same atoms of each slab alone, for up to three pairs of endings. The values are those of the pair with the highest work of separation less the cost of its two cuts, which is the potential's less what the bare slabs gain in DFT. Band edges are those of the unstrained bulk crystals in HSE06, plus any spin–orbit shift from r²SCAN in VASP, lined up by the atoms' potentials in each slab's middle, and followed to the interface along any field there.", "check_against_measurements": {"summary": "The barriers were compared with published measurements on 249 pairs, whatever face was measured and with a pair's two barriers related by its measured gap, and were 0.45 eV off for electrons and 0.53 for holes (root mean square), with the largest misses on wide gaps. Their differences between two substrates under one metal beat predicting none, though for electrons only narrowly without the gaps of over 5 eV, but those between two metals on one substrate didn't: they were 0.44 eV off against 0.38, though 70% of those measured at 0.2 eV or more had the right sign. The works were compared with those of 62 pairs, mostly from liquid drops on ceramics or glass and then raised by 28% (the median by which the solid metals' calculated surface energies exceed their liquids' measured surface tensions), and were 0.76 J/m² too high on average, most of all on nitrides, SiC and diamond, and their differences were worse than predicting none (1.04 against 0.54 J/m²). The dipole is unchecked. Where two metals' barriers were calculated to differ by 0.65 eV or more, the measured difference was typically a third of that, so a ranking of metals is the calculation's, and may not hold in real contacts. The 25 electron barriers that were calculated at 0.6 eV or less, with 1.5 eV or more for holes, were 0.5 eV too low on average. About a fifth of the library was added after this comparison: most of its magnets, ordered alloys and semimetals, every crystal of over 24 atoms, and those with Pr, Nd or a noble gas. Eleven electron barriers with those metals, seven of them Cr's, were then 0.77 eV off, or 0.43 without Cr on BN, which was 2.2 eV too low. Three more were stopped unfinished.", "properties": {"electron barrier": {"bar": "missed, with an error in a change of substrate of 0.63 eV, against a bar of 0.40 and 1.31 for predicting no change", "least_change_taken_as_resolved": "0.65 eV"}, "hole barrier": {"bar": "missed, with an error in a change of substrate of 0.80 eV, against a bar of 0.40 and 1.71 for predicting no change", "least_change_taken_as_resolved": "0.8 eV"}}, "failed": {"a barrier's change between two metals on one substrate": "an error of 0.44 eV, against a bar of 0.40 and 0.38 for predicting no change", "work of separation": "an error in a change of 1.04 J/m², against a bar of 0.45 and 0.54 for predicting no change"}}, "known_limit": "Against measurements of liquid metals on crystals with a gap, this method's works of separation did worse than predicting no change. They are those of ideal, clean faces, and can be many times the measured ones, above all on diamond, SiC and nitrides.", "warnings": ["Nothing tests how far the two crystals would react in time, or whether this interface could be grown. Other faces, endings or oxygen contents can give very different values."], "substrate": {"formula": "LaOCl", "space_group": "P4/nmm", "lattice_lengths_A": [4.099, 4.099, 6.889], "face": "(001)", "cells_in_the_ending": 1, "outer_planes_before_relaxing": "Cl, La at 1.3 Å, O₂ at 2.5 Å", "on_the_relaxed_bare_face": "each element's outermost atom lies at a depth of 0.0 Å for Cl, 1.4 Å for La and 2.6 Å for O", "hse06_gap_eV": 5.6, "r2scan_rvv10_gap_without_spin_orbit_coupling_eV": 4.47, "spin_orbit_coupling_included": true, "bare_ionisation_energy_eV": 8.01, "bare_electron_affinity_eV": 2.41}, "film": {"formula": "Ni3P", "space_group": "I-4", "lattice_lengths_A": [8.844, 8.844, 4.317], "face": "(110)", "cells_in_the_ending": 1, "outer_planes_before_relaxing": "Ni₂, NiP at 0.4 Å, P at 1.0 Å, Ni at 1.3 Å", "on_the_relaxed_bare_face": "each element's outermost atom lies at a depth of 0.0 Å for Ni and 0.1 Å for P", "note": "The lattice lengths are the unstrained crystal's, and the bare levels the strained film's.", "bare_work_function_eV": 4.89}, "fit": "3 cells of Ni₃P(110) on 5 of LaOCl(001), with [1-1-3] along [120], in 84.0 Å² and 186 atoms; the film is strained by +3.6% and +0.1% in the plane and −1.4% along its normal", "values": {"electron_barrier_eV": 1.71, "hole_barrier_eV": 3.89, "work_of_separation_J_per_m2": 0.5, "shortest_distance_across_A": 2.34, "interface_dipole_eV": 0.77}, "standard_errors": {}, "definitions": {"electron_barrier_eV": "The substrate's conduction edge less the Fermi level.", "hole_barrier_eV": "The Fermi level less the substrate's valence edge.", "work_of_separation_J_per_m2": "The energy to part the interface into two relaxed slabs, with the film still strained.", "shortest_distance_across_A": "The shortest distance between an atom of the substrate and one of the film.", "interface_dipole_eV": "How far joining raises the film's levels against the substrate's, from where a common vacuum level puts them."}, "search": ["the learned potential PET-MAD, with D3's dispersion, relaxed 32 placings, and has a work of separation of 0.61 J/m² for this one", "LaOCl ends, before relaxing and in one cell of its face, in Cl, La at 1.3 Å, O₂ at 2.5 Å", "Ni₃P ends, before relaxing and in one cell of its face, in Ni₂, NiP at 0.4 Å, P at 1.0 Å, Ni at 1.3 Å"], "other_endings": [], "bonding": "shortest distance across 2.34 Å (Ni–Cl, the film's atom first); contacts within 1.17 times their covalent radii and 0.7 Å of both atoms' shortest: Ni–Cl 4.8 per nm² at 2.34–2.50 Å", "structure": {"cell_A": [[4.099, 8.198, 0.0], [-8.198, 4.099, 0.0], [0.0, 0.0, 46.08]], "symbols": "Cl La O O La Cl Cl La O O La Cl Cl La O O La Cl Cl La O O La Cl Cl La O O La Cl Cl La O O La Cl Cl La O O La Cl Cl La O O La Cl Cl La O O La Cl Cl La O O La Cl Cl La O O La Cl Cl La O O La Cl Cl La O O La Cl Cl La O O La Cl Cl La O O La Cl Ni Ni P Ni P Ni Ni Ni Ni Ni Ni P Ni P Ni Ni Ni Ni P Ni P Ni Ni Ni Ni Ni Ni P Ni P Ni Ni Ni Ni P Ni P Ni Ni Ni Ni Ni Ni P Ni P Ni Ni Ni Ni P Ni P Ni Ni Ni Ni Ni Ni P Ni P Ni Ni Ni Ni P Ni P Ni Ni Ni Ni Ni Ni P Ni P Ni Ni Ni Ni P Ni P Ni Ni Ni Ni Ni Ni P Ni P Ni Ni", "substrate_atoms": 90, "positions_from_the_learned_potential_A": [[-2.05, 4.1, 7.14], [-4.1, 6.15, 8.55], [-4.09, 4.1, 9.77], [-2.05, 6.15, 9.76], [-2.05, 4.1, 10.97], [-4.1, 6.15, 12.33], [-2.05, 4.1, 14.13], [-4.1, 6.15, 15.46], [-4.1, 4.1, 16.67], [-2.05, 6.15, 16.67], [-2.05, 4.1, 17.88], [-4.1, 6.15, 19.21], [-2.05, 4.1, 21.02], [-4.11, 6.15, 22.35], [-4.12, 4.1, 23.57], [-2.04, 6.15, 23.53], [-2.04, 4.11, 24.72], [-3.85, 6.12, 26.14], [-2.05, 8.2, 7.14], [-4.1, 10.25, 8.55], [-4.09, 8.2, 9.77], [-2.05, 10.25, 9.76], [-2.05, 8.2, 10.97], [-4.1, 10.25, 12.33], [-2.05, 8.2, 14.13], [-4.1, 10.25, 15.46], [-4.1, 8.2, 16.67], [-2.05, 10.25, 16.67], [-2.05, 8.2, 17.88], [-4.1, 10.25, 19.21], [-2.05, 8.2, 21.02], [-4.1, 10.24, 22.36], [-4.09, 8.19, 23.59], [-2.06, 10.25, 23.6], [-2.03, 8.19, 24.76], [-4.22, 10.26, 26.14], [-6.15, 4.1, 7.14], [0.0, 2.05, 8.55], [-8.19, 4.1, 9.77], [-6.14, 6.15, 9.76], [-6.15, 4.1, 10.97], [0.0, 2.05, 12.33], [-6.15, 4.1, 14.13], [0.0, 2.05, 15.46], [0.0, 0.0, 16.67], [-6.15, 6.15, 16.67], [-6.15, 4.1, 17.88], [0.0, 2.05, 19.21], [-6.15, 4.1, 21.02], [0.01, 2.04, 22.35], [-8.18, 4.1, 23.61], [-6.13, 6.14, 23.63], [-6.15, 4.1, 24.81], [-0.21, 2.22, 26.09], [2.05, 4.1, 7.14], [0.0, 6.15, 8.55], [0.01, 4.1, 9.77], [2.05, 6.15, 9.76], [-6.15, 8.2, 10.97], [0.0, 6.15, 12.33], [2.05, 4.1, 14.13], [0.0, 6.15, 15.46], [0.0, 4.1, 16.67], [2.05, 6.15, 16.67], [2.05, 4.1, 17.88], [0.0, 6.15, 19.21], [2.05, 4.1, 21.02], [0.02, 6.14, 22.32], [0.02, 4.09, 23.52], [2.07, 6.15, 23.54], [2.05, 4.1, 24.8], [0.1, 6.04, 25.98], [2.05, 8.2, 7.14], [-4.1, 2.05, 8.55], [0.01, 8.2, 9.77], [-2.05, 2.05, 9.76], [2.05, 8.2, 10.97], [-4.1, 2.05, 12.33], [2.05, 8.2, 14.13], [-4.1, 2.05, 15.46], [0.0, 8.2, 16.67], [-2.05, 2.05, 16.67], [2.05, 8.2, 17.88], [-4.1, 2.05, 19.21], [2.05, 8.2, 21.02], [-0.02, 10.25, 22.34], [-0.0, 8.19, 23.54], [-2.06, 2.04, 23.52], [2.04, 8.2, 24.75], [-0.01, 10.15, 26.02], [-0.93, 4.93, 38.94], [-3.01, 3.2, 38.94], [-0.9, 2.69, 38.79], [-5.63, 3.45, 38.71], [-5.74, 5.68, 38.45], [-3.62, 5.21, 37.95], [-1.17, 6.17, 36.93], [-1.76, 3.72, 36.88], [-4.08, 2.92, 36.61], [-6.01, 4.58, 36.48], [-3.38, 5.4, 35.57], [-0.57, 3.04, 35.24], [-0.85, 5.19, 34.66], [-5.37, 5.81, 34.73], [-2.62, 3.43, 34.37], [-5.29, 3.54, 34.3], [-0.48, 2.88, 33.01], [-3.89, 5.26, 33.02], [-1.77, 4.73, 32.58], [-6.36, 5.66, 32.68], [-5.31, 3.74, 32.11], [-3.12, 3.2, 31.79], [-0.5, 4.14, 30.84], [-2.42, 5.78, 30.72], [-4.73, 5.04, 30.5], [-1.21, 10.69, 30.39], [-2.72, 3.33, 29.41], [-1.31, 4.98, 28.92], [-0.07, 3.11, 28.5], [-4.76, 3.78, 28.65], [-3.37, 5.45, 28.3], [-6.06, 5.55, 28.36], [-7.76, 4.93, 38.94], [2.46, 7.3, 38.94], [-3.64, 10.89, 38.79], [-0.16, 7.55, 38.71], [-0.28, 9.78, 38.45], [1.84, 9.31, 37.95], [0.19, 2.07, 36.93], [3.71, 7.82, 36.88], [1.39, 7.02, 36.61], [-0.54, 8.68, 36.48], [-2.01, 1.3, 35.57], [-3.3, 11.24, 35.24], [0.52, 1.09, 34.66], [0.1, 9.91, 34.73], [2.85, 7.53, 34.37], [0.18, 7.64, 34.3], [-3.22, 11.05, 33.02], [1.57, 9.36, 33.02], [-0.41, 0.64, 32.62], [-0.89, 9.74, 32.69], [0.15, 7.83, 32.11], [2.35, 7.3, 31.8], [-7.32, 4.14, 30.92], [-1.05, 1.68, 30.78], [0.71, 9.13, 30.49], [0.18, 6.59, 30.39], [2.78, 7.37, 29.43], [0.1, 0.87, 29.02], [-2.78, 11.33, 28.6], [0.76, 7.86, 28.66], [-1.96, 1.31, 28.45], [-0.55, 9.72, 28.26], [-2.29, 9.03, 38.94], [-4.37, 7.3, 38.94], [-2.27, 6.79, 38.79], [1.2, 3.45, 38.71], [1.09, 5.68, 38.45], [-4.99, 9.31, 37.95], [-2.54, 10.27, 36.93], [-3.13, 7.82, 36.88], [-5.45, 7.02, 36.61], [0.82, 4.58, 36.48], [-4.74, 9.5, 35.57], [-1.93, 7.14, 35.24], [-2.21, 9.29, 34.66], [1.46, 5.81, 34.73], [-3.98, 7.53, 34.37], [1.54, 3.54, 34.3], [-1.85, 6.95, 33.02], [-5.26, 9.37, 33.01], [-3.14, 8.83, 32.61], [0.46, 5.62, 32.68], [1.54, 3.76, 32.09], [-4.49, 7.31, 31.79], [-1.86, 8.24, 30.91], [-3.78, 9.87, 30.73], [2.11, 5.01, 30.39], [-6.73, 6.63, 30.38], [-4.07, 7.44, 29.44], [-2.61, 9.09, 28.96], [-1.41, 7.25, 28.64], [-6.09, 7.85, 28.54], [-4.68, 9.51, 28.26], [0.74, 5.6, 28.23]], "relaxed_positions_A": [[-2.05, 4.1, 7.14], [-4.1, 6.15, 8.55], [-4.09, 4.1, 9.77], [-2.05, 6.15, 9.76], [-2.05, 4.1, 10.97], [-4.1, 6.15, 12.33], [-2.05, 4.1, 14.13], [-4.1, 6.15, 15.46], [-4.1, 4.1, 16.67], [-2.05, 6.15, 16.67], [-2.05, 4.1, 17.88], [-4.1, 6.15, 19.21], [-2.05, 4.1, 21.02], [-4.09, 6.14, 22.35], [-4.11, 4.09, 23.57], [-2.04, 6.14, 23.54], [-2.03, 4.08, 24.74], [-3.91, 6.12, 26.13], [-2.05, 8.2, 7.14], [-4.1, 10.25, 8.55], [-4.09, 8.2, 9.77], [-2.05, 10.25, 9.76], [-2.05, 8.2, 10.97], [-4.1, 10.25, 12.33], [-2.05, 8.2, 14.13], [-4.1, 10.25, 15.46], [-4.1, 8.2, 16.67], [-2.05, 10.25, 16.67], [-2.05, 8.2, 17.88], [-4.1, 10.25, 19.21], [-2.05, 8.2, 21.02], [-4.09, 10.23, 22.34], [-4.09, 8.18, 23.58], [-2.06, 10.24, 23.58], [-2.03, 8.18, 24.77], [-4.2, 10.23, 26.14], [-6.15, 4.1, 7.14], [0.0, 2.05, 8.55], [-8.19, 4.1, 9.77], [-6.14, 6.15, 9.76], [-6.15, 4.1, 10.97], [0.0, 2.05, 12.33], [-6.15, 4.1, 14.13], [0.0, 2.05, 15.46], [0.0, 0.0, 16.67], [-6.15, 6.15, 16.67], [-6.15, 4.1, 17.88], [0.0, 2.05, 19.21], [-6.15, 4.1, 21.02], [0.01, 2.03, 22.35], [-8.18, 4.08, 23.57], [-6.13, 6.13, 23.59], [-6.14, 4.09, 24.79], [-0.1, 2.1, 25.97], [2.05, 4.1, 7.14], [0.0, 6.15, 8.55], [0.01, 4.1, 9.77], [2.05, 6.15, 9.76], [-6.15, 8.2, 10.97], [0.0, 6.15, 12.33], [2.05, 4.1, 14.13], [0.0, 6.15, 15.46], [0.0, 4.1, 16.67], [2.05, 6.15, 16.67], [2.05, 4.1, 17.88], [0.0, 6.15, 19.21], [2.05, 4.1, 21.02], [0.01, 6.14, 22.32], [0.01, 4.08, 23.51], [2.07, 6.13, 23.53], [2.05, 4.09, 24.77], [0.08, 6.06, 25.98], [2.05, 8.2, 7.14], [-4.1, 2.05, 8.55], [0.01, 8.2, 9.77], [-2.05, 2.05, 9.76], [2.05, 8.2, 10.97], [-4.1, 2.05, 12.33], [2.05, 8.2, 14.13], [-4.1, 2.05, 15.46], [0.0, 8.2, 16.67], [-2.05, 2.05, 16.67], [2.05, 8.2, 17.88], [-4.1, 2.05, 19.21], [2.05, 8.2, 21.02], [-0.01, 10.24, 22.34], [-0.0, 8.18, 23.54], [-2.06, 2.04, 23.51], [2.05, 8.19, 24.74], [-0.01, 10.18, 26.01], [-0.94, 4.97, 39.02], [-3.02, 3.23, 39.02], [-0.92, 2.73, 38.87], [-5.64, 3.49, 38.79], [-5.76, 5.72, 38.53], [-3.64, 5.25, 38.03], [-1.19, 6.21, 37.01], [-1.78, 3.76, 36.96], [-4.09, 2.96, 36.69], [-6.02, 4.62, 36.56], [-3.39, 5.44, 35.65], [-0.58, 3.08, 35.32], [-0.86, 5.23, 34.75], [-5.39, 5.85, 34.82], [-2.63, 3.46, 34.45], [-5.3, 3.58, 34.38], [-0.49, 2.92, 33.09], [-3.89, 5.29, 33.1], [-1.77, 4.78, 32.66], [-6.36, 5.68, 32.76], [-5.3, 3.76, 32.18], [-3.1, 3.24, 31.85], [-0.51, 4.19, 30.92], [-2.44, 5.82, 30.79], [-4.74, 5.07, 30.56], [-1.21, 10.74, 30.46], [-2.75, 3.36, 29.47], [-1.34, 5.0, 28.99], [-0.09, 3.14, 28.68], [-4.78, 3.82, 28.69], [-3.39, 5.5, 28.37], [-6.12, 5.58, 28.47], [-7.77, 4.97, 39.02], [2.44, 7.33, 39.02], [-3.65, 10.93, 38.87], [-0.18, 7.59, 38.79], [-0.29, 9.82, 38.53], [1.83, 9.35, 38.03], [0.18, 2.11, 37.01], [3.69, 7.86, 36.96], [1.37, 7.06, 36.69], [-0.56, 8.72, 36.56], [-2.03, 1.34, 35.65], [-3.31, 11.28, 35.32], [0.5, 1.13, 34.75], [0.08, 9.95, 34.82], [2.83, 7.56, 34.45], [0.16, 7.68, 34.38], [-3.23, 11.09, 33.09], [1.57, 9.4, 33.1], [-0.4, 0.68, 32.69], [-0.9, 9.77, 32.76], [0.17, 7.85, 32.19], [2.37, 7.34, 31.84], [-7.34, 4.18, 30.97], [-1.07, 1.73, 30.84], [0.68, 9.17, 30.56], [0.19, 6.63, 30.47], [2.74, 7.38, 29.46], [0.04, 0.87, 29.05], [-2.8, 11.35, 28.69], [0.71, 7.9, 28.7], [-2.01, 1.35, 28.55], [-0.61, 9.75, 28.34], [-2.31, 9.06, 39.02], [-4.39, 7.33, 39.02], [-2.29, 6.83, 38.87], [1.19, 3.49, 38.79], [1.07, 5.72, 38.53], [-5.0, 9.35, 38.03], [-2.55, 10.31, 37.01], [-3.14, 7.86, 36.96], [-5.46, 7.06, 36.69], [0.81, 4.62, 36.56], [-4.76, 9.54, 35.65], [-1.95, 7.18, 35.32], [-2.23, 9.32, 34.75], [1.45, 5.85, 34.82], [-4.0, 7.56, 34.45], [1.53, 3.58, 34.38], [-1.87, 6.99, 33.09], [-5.26, 9.4, 33.09], [-3.14, 8.88, 32.67], [0.47, 5.66, 32.76], [1.55, 3.79, 32.18], [-4.47, 7.34, 31.86], [-1.87, 8.28, 30.97], [-3.8, 9.91, 30.79], [2.1, 5.04, 30.46], [-6.71, 6.67, 30.47], [-4.1, 7.46, 29.51], [-2.65, 9.1, 29.02], [-1.44, 7.27, 28.73], [-6.13, 7.88, 28.6], [-4.71, 9.54, 28.32], [0.71, 5.62, 28.35]], "largest_force_eV_per_A": 0.077}, "run_times": ["structure search with the learned potential PET-MAD and D3 (186 atoms): 189 s on 16 vCPUs (AMD EPYC).", "r²SCAN+rVV10 potentials and edges of a bulk crystal in our DFT code (6 atoms): 6 s on 16 vCPUs (AMD EPYC).", "HSE06 band edges of a bulk crystal in our DFT code (6 atoms): 8 s on 16 vCPUs (AMD EPYC).", "r²SCAN+rVV10 relaxation of a slab in our DFT code, 3 runs (90 to 186 atoms): 66 to 1,171 s each on 16 vCPUs (Intel Xeon).", "r²SCAN+rVV10 single point of a slab in our DFT code (186 atoms): 379 s on 60 vCPUs (AMD EPYC).", "r²SCAN+rVV10 single point of a slab in our DFT code, 2 runs (90 to 96 atoms): 148 to 340 s each on 16 vCPUs (AMD EPYC, Intel Xeon)."]}